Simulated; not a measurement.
{"formula": "Fr3AuCl2", "space_group": "Immm", "property": "relaxed structure and formation energy", "method": {"name": "r²SCAN+rVV10", "program": "our DFT code", "known_error": "On compounds with a large volume per atom in our tests, it missed measured formation enthalpies by 0.06 eV per atom and volumes by 1.7% on average."}, "notes": ["A learned potential took the relaxation's first steps, and DFT finished it. No distortion of lower symmetry was looked for, except any that an order of spins or orbitals brings, so the crystal may be unstable against one.", "The values with spin–orbit coupling rest on a further run, with no atom moved. All the others leave it out. In our tests on six compounds, our DFT code and VASP differed by 0.01 eV per atom on average in the coupling's effect on the formation energy.", "The hull is built from a list of measured and predicted phases of these elements, in the same method. Most of those were relaxed by a learned potential and then loosely by DFT, which in a few left the potential's cell as it was.", "A label such as Fr1 counts that element's sites, in the structure's order.", "The formation energy is relative to bcc Fr (a calculated form, as the solid has never been made), fcc Au and Cl₂ molecules.", "Our list of phases has no other structure of this formula, so none was compared.", "Nearly all the compounds of Fr from which the hull is built are copies of like elements' compounds, so a missing competing phase is likelier than usual.", "Francium has no stable isotope, so this crystal is radioactive.", "In our tests on compounds of Rh, Ir, Pd, Pt or Au with oxygen or a halogen, the gap in r²SCAN+rVV10 was typically 30 to 50% narrower than HSE06's, which may itself be too wide.", "With spin–orbit coupling a gap in r²SCAN+rVV10 is usually too narrow, so it needn't be nearer the real one than the gap without."], "values": {"formation_energy_eV_per_atom": -1.533, "energy_above_hull_meV_per_atom": 70, "band_gap_eV": 3.15, "gap_is_direct": false, "least_direct_gap_eV": 3.28, "density_g_per_cm3": 5.76, "volume_Å3_per_atom": 45.01, "magnetic_order": "none", "formation_energy_with_spin_orbit_eV_per_atom": -1.518, "band_gap_with_spin_orbit_eV": 3.04, "least_direct_gap_with_spin_orbit_eV": 3.15, "dimensions_of_bonding": 3, "is_polar": false, "nearest_neighbours_Å": {"Fr–Cl": 3.52, "Fr–Au": 3.55}, "neighbours": {"Fr1": "4 Cl at 3.54 Å and 2 Au at 3.55 Å", "Fr2": "4 Cl (2 at 3.52 and 2 at 3.55 Å) and 2 Au at 3.62 Å [FrCl₄, with angles of 91 and 177°]", "Au": "6 Fr (2 at 3.55 and 4 at 3.62 Å) [octahedron]", "Cl": "6 Fr (2 at 3.52, 2 at 3.54 and 2 at 3.55 Å) [ClFr₆ octahedron]"}, "lowest_mixture_of_other_formulas": [{"formula": "FrCl", "space_group": "Pm-3m", "share_of_atoms": 0.667, "formation_energy_eV_per_atom": -2.266, "structure_is_by_analogy": true}, {"formula": "FrAu", "space_group": "Cmcm", "share_of_atoms": 0.333, "formation_energy_eV_per_atom": -0.277, "structure_is_by_analogy": true}], "energy_above_that_mixture_meV_per_atom": 70}, "structure": {"cell": {"a": 5.016, "b": 7.105, "c": 15.156}, "sites": [["Fr", "2a", 0, 0, 0], ["Fr", "4i", 0, 0, 0.3278], ["Au", "2d", 0.5, 0, 0.5], ["Cl", "4j", 0.5, 0, 0.1651]], "relaxed_in": "r²SCAN+rVV10", "before_relaxation": {"source": "a guess, made by putting other elements into another crystal's structure, with its cell estimated from like compounds, by learned potentials and a fit to DFT's volumes", "space_group": "Immm", "cell": {"a": 5.056, "b": 7.173, "c": 15.263}, "sites": [["Fr", "2a", 0, 0, 0], ["Fr", "4i", 0, 0, 0.3284], ["Au", "2d", 0.5, 0, 0.5], ["Cl", "4j", 0.5, 0, 0.166]]}}, "notes_on_the_results": {"notes": ["The relaxed crystal is itself among the listed phases, one built by analogy with a form of Cs₃AuCl₂.", "No moments survive from a start with parallel spins.", "The band gap is indirect, from the zone-boundary point k = (0.5, 0.5, 0) to the zone-boundary point k = (0, 0.5, 0.5). The least direct gap lies at the zone-boundary point k = (0.5, 0.5, 0). Here k is in the reciprocal axes of the conventional cell."]}, "run_times": {"relaxation_and_ground_state": ["The learned potential PET-MAD, first guess at the structure, which DFT may not use (6 atoms): 14 s on 4 vCPUs (AMD EPYC).", "Our DFT code, r²SCAN+rVV10 single point, 2 runs (6 atoms): 29 s (24 k-points) and 83 s (48 k-points, spin-polarised) on 4 vCPUs (Intel Xeon).", "Our DFT code, r²SCAN+rVV10 relaxation (6 atoms, 48 k-points, 4 steps): 2.3 min on 4 vCPUs (Intel Xeon).", "Our DFT code, r²SCAN+rVV10 relaxation (6 atoms, 144 k-points, 4 steps): 23 s on 16 vCPUs (Intel Xeon).", "Our DFT code, r²SCAN+rVV10 single point with band energies, 2 runs (6 atoms, 48 k-points): 39 s (bands at 10 k-points) and 59 s (bands at 43 k-points) on 4 vCPUs (Intel Xeon).", "Our DFT code, r²SCAN+rVV10+SOC single point with band energies, 2 runs (6 atoms, 24 k-points): 36 s (bands at 10 k-points) and 4.0 min (with a search for the band edges over many further k-points) on 16 vCPUs (Intel Xeon).", "Together these used 1.7 vCPU-hours."]}}